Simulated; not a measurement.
{"series": "Ordered monolayers: R–SO₃H → RSO₃* + H*; bare GaN(10-10); 2.43 molecules per nm²", "what_changes": "the tail", "about": "These values are gathered from the members' own records, and the series may have further members that aren't given here. A pair of members is compared in the methods that have both. The methods disagree on it if two put it in opposite orders, each by more than any stated margin, and it's otherwise too close to tell if one is within that margin. Signs are counted likewise. A percentage is null where the mean size is within the margin. Agreement between methods doesn't show that they're right.", "quantities": [{"quantity": "the energy of the equation, per molecule, in eV", "methods_and_checks": ["Plane-wave PAW DFT in VASP 6.6.1, at 0 K with no vibrations. rev-vdW-DF2 relaxed the structures, and r²SCAN+rVV10, optB88-vdW and BEEF-vdW are single points on those. These calculations missed our marks against measured monolayers, as their changes of work function are off by 69 to 87%, mostly too negative, and their energies are unchecked. A second, harder search of 55 random layers found a packing over 0.1 eV lower for 3 of them, by up to 0.3 eV (16%). It moved their changes of work function, which depend strongly on the packing, by about 0.14 eV (12%) on average, and by up to 1.6 eV."], "members": [{"member": "R = butyl", "rev-vdW-DF2": -4.01, "r²SCAN+rVV10": -4.39, "optB88-vdW": -4.29, "BEEF-vdW": -3.71}, {"member": "R = phenyl", "rev-vdW-DF2": -3.98, "r²SCAN+rVV10": -4.36, "optB88-vdW": -4.26, "BEEF-vdW": -3.68}, {"member": "R = octyl", "rev-vdW-DF2": -4.29, "r²SCAN+rVV10": -4.64, "optB88-vdW": -4.69, "BEEF-vdW": -4.0}, {"member": "R = 1H,1H,2H,2H-perfluorodecyl", "rev-vdW-DF2": -4.39, "r²SCAN+rVV10": -4.92, "optB88-vdW": -5.01, "BEEF-vdW": -4.26}, {"member": "R = dodecyl", "rev-vdW-DF2": -4.61, "r²SCAN+rVV10": -4.98, "optB88-vdW": -5.15, "BEEF-vdW": -4.27}, {"member": "R = octadecyl", "rev-vdW-DF2": -5.1, "r²SCAN+rVV10": -5.46, "optB88-vdW": -5.85, "BEEF-vdW": -4.67}], "agreement": {"margin": 0.1, "all methods": {"on_each_member's_sign": {"agree": 6, "disagree": 0}, "on_each_pair's_order": {"agree": 12, "disagree": 0, "too_close_to_tell": 3}}, "r²SCAN+rVV10 against rev-vdW-DF2": {"on_each_member's_sign": {"agree": 6, "disagree": 0}, "on_each_pair's_order": {"agree": 12, "disagree": 0, "too_close_to_tell": 3}, "mean_difference": -0.395, "mean_absolute_difference_as_percent_of_the_mean_size": 9.0, "mean_absolute_difference_in_changes_between_members_as_percent_of_their_mean_size": 12.9}, "optB88-vdW against rev-vdW-DF2": {"on_each_member's_sign": {"agree": 6, "disagree": 0}, "on_each_pair's_order": {"agree": 13, "disagree": 0, "too_close_to_tell": 2}, "mean_difference": -0.478, "mean_absolute_difference_as_percent_of_the_mean_size": 10.9, "mean_absolute_difference_in_changes_between_members_as_percent_of_their_mean_size": 46.8}, "BEEF-vdW against rev-vdW-DF2": {"on_each_member's_sign": {"agree": 6, "disagree": 0}, "on_each_pair's_order": {"agree": 12, "disagree": 0, "too_close_to_tell": 3}, "mean_difference": 0.298, "mean_absolute_difference_as_percent_of_the_mean_size": 6.8, "mean_absolute_difference_in_changes_between_members_as_percent_of_their_mean_size": 22.0}}}, {"quantity": "the change of work function, in eV", "methods_and_checks": ["Plane-wave PAW DFT in VASP 6.6.1, at 0 K with no vibrations. rev-vdW-DF2 relaxed the structures, and r²SCAN+rVV10, optB88-vdW and BEEF-vdW are single points on those. These calculations missed our marks against measured monolayers, as their changes of work function are off by 69 to 87%, mostly too negative, and their energies are unchecked. A second, harder search of 55 random layers found a packing over 0.1 eV lower for 3 of them, by up to 0.3 eV (16%). It moved their changes of work function, which depend strongly on the packing, by about 0.14 eV (12%) on average, and by up to 1.6 eV."], "members": [{"member": "R = butyl", "rev-vdW-DF2": -0.27, "r²SCAN+rVV10": -0.21, "optB88-vdW": -0.26, "BEEF-vdW": -0.17}, {"member": "R = phenyl", "rev-vdW-DF2": -0.61, "r²SCAN+rVV10": -0.56, "optB88-vdW": -0.6, "BEEF-vdW": -0.52}, {"member": "R = octyl", "rev-vdW-DF2": -0.11, "r²SCAN+rVV10": -0.05, "optB88-vdW": -0.1, "BEEF-vdW": -0.03}, {"member": "R = 1H,1H,2H,2H-perfluorodecyl", "rev-vdW-DF2": -0.09, "r²SCAN+rVV10": -0.03, "optB88-vdW": -0.08, "BEEF-vdW": 0.01}, {"member": "R = dodecyl", "rev-vdW-DF2": -0.48, "r²SCAN+rVV10": -0.42, "optB88-vdW": -0.47, "BEEF-vdW": -0.39}, {"member": "R = octadecyl", "rev-vdW-DF2": -0.44, "r²SCAN+rVV10": -0.39, "optB88-vdW": -0.44, "BEEF-vdW": -0.35}], "agreement": {"margin": 0.3, "all methods": {"on_each_member's_sign": {"agree": 3, "disagree": 0, "too_close_to_tell": 3}, "on_each_pair's_order": {"agree": 7, "disagree": 0, "too_close_to_tell": 8}}, "r²SCAN+rVV10 against rev-vdW-DF2": {"on_each_member's_sign": {"agree": 3, "disagree": 0, "too_close_to_tell": 3}, "on_each_pair's_order": {"agree": 7, "disagree": 0, "too_close_to_tell": 8}, "mean_difference": 0.0567, "mean_absolute_difference_as_percent_of_the_mean_size": 17.0, "mean_absolute_difference_in_changes_between_members_as_percent_of_their_mean_size": null}, "optB88-vdW against rev-vdW-DF2": {"on_each_member's_sign": {"agree": 3, "disagree": 0, "too_close_to_tell": 3}, "on_each_pair's_order": {"agree": 7, "disagree": 0, "too_close_to_tell": 8}, "mean_difference": 0.00833, "mean_absolute_difference_as_percent_of_the_mean_size": 2.5, "mean_absolute_difference_in_changes_between_members_as_percent_of_their_mean_size": null}, "BEEF-vdW against rev-vdW-DF2": {"on_each_member's_sign": {"agree": 3, "disagree": 0, "too_close_to_tell": 3}, "on_each_pair's_order": {"agree": 7, "disagree": 0, "too_close_to_tell": 8}, "mean_difference": 0.0917, "mean_absolute_difference_as_percent_of_the_mean_size": 27.5, "mean_absolute_difference_in_changes_between_members_as_percent_of_their_mean_size": null}}}]}